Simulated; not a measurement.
{"series": "Wet etching of Si(SiH₃)₃–F, with no further water molecules", "what_changes": "the etchant", "about": "These values are gathered from the members' own records, and the series may have further members that aren't given here. A pair of members is compared in the methods that have both. The methods disagree on it if two put it in opposite orders, each by more than any stated margin, and it's otherwise too close to tell if one is within that margin. Signs are counted likewise. A percentage is null where the mean size is within the margin. Agreement between methods doesn't show that they're right.", "quantities": [{"quantity": "the free-energy barrier at 25 °C, in kJ/mol, as the largest rise from the separate reactants, their complex or an intermediate", "methods_and_checks": ["Each cluster is a free molecule, whose name gives the bond that breaks after a dash, or as atoms 1 and 2 of its SMILES, and one step's rate isn't a film's etch rate. The functionals' values are def2-TZVPD single points by PySCF 2.15.1, in SMD water unless another continuum is named, on B3LYP-D4's structures, which a learned potential proposed, and with B3LYP-D4's vibrations. Any CCSD(T) is Psi4 1.11's DLPNO, with MP2's correction to the basis limit and ωB97M-V's solvation. The separate reactants are the cluster alone, and the etchant with its waters, each at 1 mol/L but for water, which is pure. Every method's barrier is along the path whose top is the lowest found by ωB97M-V, though it may start from a minimum beside that path, and every method's highest free energy is on that same path, which needn't be the lowest by the other methods. These calculations missed their check against measurements. ωB97M-V's barriers are 13 kJ/mol (17%) off on average for molecules in water, and order 49 of 53 clearly different pairs rightly, but its differences are about as far off as the measured ones are large. Against films' etch rates it's 27 kJ/mol (30%) off for Si, Ge and their compounds, and 44 (54%) too low for metals' oxides. It orders only 24 of 35 clear pairs of films rightly, and wrongly makes nitride faster than silica in dilute HF, and Ge slower than Si in H₂O₂.", {"for": ["OH⁻", "H₃O⁺ (hydrolysis)"], "about": "The continuum alone hydrates a small ion too weakly, so with few waters the separate reactants lie too high, by tens of kJ/mol where there are none, and the levels above them are too low. The barrier can still be much higher, with so little water to carry a proton or hydrate the group that leaves."}, {"for": ["OH⁻", "H₃O⁺ (hydrolysis)"], "about": "Water's own path also runs in such a bath, so a barrier above water's doesn't mean that this etchant slows the step."}], "members": [{"member": "water", "note": "Direct.", "ωB97M-V": 126.9, "PBE0-D3(BJ)": 130.2, "r²SCAN-D4": 126.6, "LC-ωPBE-D3(BJ)": 129.3, "CCSD(T)": 140.7, "ωB97M-V in C-PCM": 130.6}, {"member": "OH⁻", "note": "Associative.", "ωB97M-V": 30.8, "PBE0-D3(BJ)": 32.1, "r²SCAN-D4": 31.5, "LC-ωPBE-D3(BJ)": 25.1, "CCSD(T)": 32.1, "ωB97M-V in C-PCM": 31.7}, {"member": "H₃O⁺ (hydrolysis)", "note": "Direct.", "ωB97M-V": 182.3, "PBE0-D3(BJ)": 180.7, "r²SCAN-D4": 185.8, "LC-ωPBE-D3(BJ)": 188.3, "CCSD(T)": 194.3, "ωB97M-V in C-PCM": 162.6}], "agreement": {"margin": 4.0, "all methods": {"on_each_member's_sign": {"agree": 3, "disagree": 0}, "on_each_pair's_order": {"agree": 3, "disagree": 0}}, "PBE0-D3(BJ) against ωB97M-V": {"on_each_member's_sign": {"agree": 3, "disagree": 0}, "on_each_pair's_order": {"agree": 3, "disagree": 0}, "mean_difference": 1.0, "mean_absolute_difference_as_percent_of_the_mean_size": 1.8, "mean_absolute_difference_in_changes_between_members_as_percent_of_their_mean_size": 3.2}, "r²SCAN-D4 against ωB97M-V": {"on_each_member's_sign": {"agree": 3, "disagree": 0}, "on_each_pair's_order": {"agree": 3, "disagree": 0}, "mean_difference": 1.3, "mean_absolute_difference_as_percent_of_the_mean_size": 1.3, "mean_absolute_difference_in_changes_between_members_as_percent_of_their_mean_size": 2.5}, "LC-ωPBE-D3(BJ) against ωB97M-V": {"on_each_member's_sign": {"agree": 3, "disagree": 0}, "on_each_pair's_order": {"agree": 3, "disagree": 0}, "mean_difference": 0.9, "mean_absolute_difference_as_percent_of_the_mean_size": 4.1, "mean_absolute_difference_in_changes_between_members_as_percent_of_their_mean_size": 7.7}, "CCSD(T) against ωB97M-V": {"on_each_member's_sign": {"agree": 3, "disagree": 0}, "on_each_pair's_order": {"agree": 3, "disagree": 0}, "mean_difference": 9.03, "mean_absolute_difference_as_percent_of_the_mean_size": 8.0, "mean_absolute_difference_in_changes_between_members_as_percent_of_their_mean_size": 8.3}, "ωB97M-V in C-PCM against ωB97M-V": {"on_each_member's_sign": {"agree": 3, "disagree": 0}, "on_each_pair's_order": {"agree": 3, "disagree": 0}, "mean_difference": -5.03, "mean_absolute_difference_as_percent_of_the_mean_size": 7.1, "mean_absolute_difference_in_changes_between_members_as_percent_of_their_mean_size": 15.4}}}, {"quantity": "the path's highest free energy above the separate reactants at 25 °C, in kJ/mol", "methods_and_checks": ["Each cluster is a free molecule, whose name gives the bond that breaks after a dash, or as atoms 1 and 2 of its SMILES, and one step's rate isn't a film's etch rate. The functionals' values are def2-TZVPD single points by PySCF 2.15.1, in SMD water unless another continuum is named, on B3LYP-D4's structures, which a learned potential proposed, and with B3LYP-D4's vibrations. Any CCSD(T) is Psi4 1.11's DLPNO, with MP2's correction to the basis limit and ωB97M-V's solvation. The separate reactants are the cluster alone, and the etchant with its waters, each at 1 mol/L but for water, which is pure. Every method's barrier is along the path whose top is the lowest found by ωB97M-V, though it may start from a minimum beside that path, and every method's highest free energy is on that same path, which needn't be the lowest by the other methods. These calculations missed their check against measurements. ωB97M-V's barriers are 13 kJ/mol (17%) off on average for molecules in water, and order 49 of 53 clearly different pairs rightly, but its differences are about as far off as the measured ones are large. Against films' etch rates it's 27 kJ/mol (30%) off for Si, Ge and their compounds, and 44 (54%) too low for metals' oxides. It orders only 24 of 35 clear pairs of films rightly, and wrongly makes nitride faster than silica in dilute HF, and Ge slower than Si in H₂O₂.", {"for": ["OH⁻", "H₃O⁺ (hydrolysis)"], "about": "The continuum alone hydrates a small ion too weakly, so with few waters the separate reactants lie too high, by tens of kJ/mol where there are none, and the levels above them are too low. The barrier can still be much higher, with so little water to carry a proton or hydrate the group that leaves."}, {"for": ["OH⁻", "H₃O⁺ (hydrolysis)"], "about": "Water's own path also runs in such a bath, so a barrier above water's doesn't mean that this etchant slows the step."}], "members": [{"member": "water", "ωB97M-V": 126.9, "PBE0-D3(BJ)": 130.2, "r²SCAN-D4": 126.6, "LC-ωPBE-D3(BJ)": 129.3, "CCSD(T)": 140.7, "ωB97M-V in C-PCM": 130.6}, {"member": "OH⁻", "ωB97M-V": 20.2, "PBE0-D3(BJ)": 23.3, "r²SCAN-D4": 17.8, "LC-ωPBE-D3(BJ)": 24.2, "CCSD(T)": 22.7, "ωB97M-V in C-PCM": 22.3}, {"member": "H₃O⁺ (hydrolysis)", "ωB97M-V": 182.3, "PBE0-D3(BJ)": 180.7, "r²SCAN-D4": 185.8, "LC-ωPBE-D3(BJ)": 188.3, "CCSD(T)": 194.3, "ωB97M-V in C-PCM": 162.6}], "agreement": {"margin": 4.0, "all methods": {"on_each_member's_sign": {"agree": 3, "disagree": 0}, "on_each_pair's_order": {"agree": 3, "disagree": 0}}, "PBE0-D3(BJ) against ωB97M-V": {"on_each_member's_sign": {"agree": 3, "disagree": 0}, "on_each_pair's_order": {"agree": 3, "disagree": 0}, "mean_difference": 1.6, "mean_absolute_difference_as_percent_of_the_mean_size": 2.4, "mean_absolute_difference_in_changes_between_members_as_percent_of_their_mean_size": 3.0}, "r²SCAN-D4 against ωB97M-V": {"on_each_member's_sign": {"agree": 3, "disagree": 0}, "on_each_pair's_order": {"agree": 3, "disagree": 0}, "mean_difference": 0.267, "mean_absolute_difference_as_percent_of_the_mean_size": 1.9, "mean_absolute_difference_in_changes_between_members_as_percent_of_their_mean_size": 3.6}, "LC-ωPBE-D3(BJ) against ωB97M-V": {"on_each_member's_sign": {"agree": 3, "disagree": 0}, "on_each_pair's_order": {"agree": 3, "disagree": 0}, "mean_difference": 4.13, "mean_absolute_difference_as_percent_of_the_mean_size": 3.8, "mean_absolute_difference_in_changes_between_members_as_percent_of_their_mean_size": 2.2}, "CCSD(T) against ωB97M-V": {"on_each_member's_sign": {"agree": 3, "disagree": 0}, "on_each_pair's_order": {"agree": 3, "disagree": 0}, "mean_difference": 9.43, "mean_absolute_difference_as_percent_of_the_mean_size": 8.6, "mean_absolute_difference_in_changes_between_members_as_percent_of_their_mean_size": 7.0}, "ωB97M-V in C-PCM against ωB97M-V": {"on_each_member's_sign": {"agree": 3, "disagree": 0}, "on_each_pair's_order": {"agree": 3, "disagree": 0}, "mean_difference": -4.63, "mean_absolute_difference_as_percent_of_the_mean_size": 7.7, "mean_absolute_difference_in_changes_between_members_as_percent_of_their_mean_size": 14.4}}}]}